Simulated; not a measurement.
{"series": "Wet etching by H₂O₂ with HF, as an oxidant, with 3 further water molecules: MH–H with two M′H₃ groups", "what_changes": "the elements M and M′", "about": "These values are gathered from the members' own records, and the series may have further members that aren't given here. A pair of members is compared in the methods that have both. The methods disagree on it if two put it in opposite orders, each by more than any stated margin, and it's otherwise too close to tell if one is within that margin. Signs are counted likewise. A percentage is null where the mean size is within the margin. Agreement between methods doesn't show that they're right.", "quantities": [{"quantity": "the free-energy barrier at 25 °C, in kJ/mol, as the largest rise from the separate reactants, their complex or an intermediate", "methods_and_checks": ["Each cluster is a free molecule, whose name gives the bond that breaks after a dash, or as atoms 1 and 2 of its SMILES, and one step's rate isn't a film's etch rate. The functionals' values are def2-TZVPD single points by PySCF 2.15.1, in SMD water unless another continuum is named, on B3LYP-D4's structures, which a learned potential proposed, and with B3LYP-D4's vibrations. Any CCSD(T) is Psi4 1.11's DLPNO, with MP2's correction to the basis limit and ωB97M-V's solvation. The separate reactants are the cluster alone, and the etchant with its waters, each at 1 mol/L but for water, which is pure. Every method's barrier is along the path whose top is the lowest found by ωB97M-V, though it may start from a minimum beside that path, and every method's highest free energy is on that same path, which needn't be the lowest by the other methods. These calculations missed their check against measurements. ωB97M-V's barriers are 13 kJ/mol (17%) off on average for molecules in water, and order 49 of 53 clearly different pairs rightly, but its differences are about as far off as the measured ones are large. Against films' etch rates it's 27 kJ/mol (30%) off for Si, Ge and their compounds, and 44 (54%) too low for metals' oxides. It orders only 24 of 35 clear pairs of films rightly, and wrongly makes nitride faster than silica in dilute HF, and Ge slower than Si in H₂O₂.", "In our oxidations by peroxides, ωB97M-V is on average 14 kJ/mol (about 12% of the barrier) above CCSD(T) at 100 highest saddles whose O–O is over 1.7 Å, by up to 49, but on average level with it at 292 shorter ones. So a barrier with a long O–O is probably too high, and its choice between two mechanisms with unlike O–O lengths is unreliable.", "The products' complex is the lowest oxidised form that was found, which may lie further steps beyond the last saddle.", "The etchant's parts start together, and the cost of bringing them together from a dilute bath is left out."], "members": [{"member": "SiH(SiH₃)₂–H", "note": "Oxidation in one step. Its zero leaves out the coming together of HF and H₂O₂ from a dilute bath, whose free energy is +10 kJ/mol by ωB97M-V at 1 mol/L, from three waters round each. Its record lists a doubt.", "ωB97M-V": 145.7, "PBE0-D3(BJ)": 130.7, "r²SCAN-D4": 103.6, "LC-ωPBE-D3(BJ)": 164.9, "CCSD(T)": 145.8, "ωB97M-V in C-PCM": 151.3}, {"member": "SiH(GeH₃)₂–H", "note": "Oxidation in several steps. Its zero leaves out the coming together of HF and H₂O₂ from a dilute bath, whose free energy is +10 kJ/mol by ωB97M-V at 1 mol/L, from three waters round each.", "ωB97M-V": 145.0, "PBE0-D3(BJ)": 135.2, "LC-ωPBE-D3(BJ)": 164.5, "ωB97M-V in C-PCM": 145.6}, {"member": "GeH(SiH₃)₂–H", "note": "Oxidation in one step. Its zero leaves out the coming together of HF and H₂O₂ from a dilute bath, whose free energy is +10 kJ/mol by ωB97M-V at 1 mol/L, from three waters round each. Its record lists a doubt.", "ωB97M-V": 148.4, "PBE0-D3(BJ)": 116.9, "r²SCAN-D4": 80.9, "LC-ωPBE-D3(BJ)": 167.3, "ωB97M-V in C-PCM": 156.2}, {"member": "GeH(GeH₃)₂–H", "note": "Oxidation in one step. Its zero leaves out the coming together of HF and H₂O₂ from a dilute bath, whose free energy is +10 kJ/mol by ωB97M-V at 1 mol/L, from three waters round each. Its record lists a doubt.", "ωB97M-V": 145.9, "PBE0-D3(BJ)": 114.7, "r²SCAN-D4": 79.7, "LC-ωPBE-D3(BJ)": 164.0, "ωB97M-V in C-PCM": 163.3}]}, {"quantity": "the path's highest free energy above the separate reactants at 25 °C, in kJ/mol", "methods_and_checks": ["Each cluster is a free molecule, whose name gives the bond that breaks after a dash, or as atoms 1 and 2 of its SMILES, and one step's rate isn't a film's etch rate. The functionals' values are def2-TZVPD single points by PySCF 2.15.1, in SMD water unless another continuum is named, on B3LYP-D4's structures, which a learned potential proposed, and with B3LYP-D4's vibrations. Any CCSD(T) is Psi4 1.11's DLPNO, with MP2's correction to the basis limit and ωB97M-V's solvation. The separate reactants are the cluster alone, and the etchant with its waters, each at 1 mol/L but for water, which is pure. Every method's barrier is along the path whose top is the lowest found by ωB97M-V, though it may start from a minimum beside that path, and every method's highest free energy is on that same path, which needn't be the lowest by the other methods. These calculations missed their check against measurements. ωB97M-V's barriers are 13 kJ/mol (17%) off on average for molecules in water, and order 49 of 53 clearly different pairs rightly, but its differences are about as far off as the measured ones are large. Against films' etch rates it's 27 kJ/mol (30%) off for Si, Ge and their compounds, and 44 (54%) too low for metals' oxides. It orders only 24 of 35 clear pairs of films rightly, and wrongly makes nitride faster than silica in dilute HF, and Ge slower than Si in H₂O₂.", "In our oxidations by peroxides, ωB97M-V is on average 14 kJ/mol (about 12% of the barrier) above CCSD(T) at 100 highest saddles whose O–O is over 1.7 Å, by up to 49, but on average level with it at 292 shorter ones. So a barrier with a long O–O is probably too high, and its choice between two mechanisms with unlike O–O lengths is unreliable.", "The products' complex is the lowest oxidised form that was found, which may lie further steps beyond the last saddle.", "The etchant's parts start together, and the cost of bringing them together from a dilute bath is left out."], "members": [{"member": "SiH(SiH₃)₂–H", "ωB97M-V": 145.7, "PBE0-D3(BJ)": 130.7, "r²SCAN-D4": 103.6, "LC-ωPBE-D3(BJ)": 164.9, "CCSD(T)": 145.8, "ωB97M-V in C-PCM": 151.3}, {"member": "SiH(GeH₃)₂–H", "ωB97M-V": 145.0, "PBE0-D3(BJ)": 135.2, "LC-ωPBE-D3(BJ)": 164.5, "ωB97M-V in C-PCM": 145.6}, {"member": "GeH(SiH₃)₂–H", "ωB97M-V": 148.4, "PBE0-D3(BJ)": 116.9, "r²SCAN-D4": 80.9, "LC-ωPBE-D3(BJ)": 167.3, "ωB97M-V in C-PCM": 156.2}, {"member": "GeH(GeH₃)₂–H", "ωB97M-V": 145.9, "PBE0-D3(BJ)": 114.7, "r²SCAN-D4": 79.7, "LC-ωPBE-D3(BJ)": 164.0, "ωB97M-V in C-PCM": 163.3}]}]}